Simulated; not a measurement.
{"material": "Pnma Sr₂Sn(100) on C2/c Ta₂O₅(100)", "family": "junctions of semiconductors and insulators", "design": {"substrate": "Ta2O5", "film": "Sr2Sn", "fit": 1}, "method": "One abrupt interface between two stoichiometric slabs in vacuum, at 0 K, with the film strained to the substrate. Indices are on the axes of each space group's standard setting. Each crystal was relaxed beforehand in r²SCAN+rVV10 in VASP. The learned potential PET-MAD ranked its faces and endings, and with D3 chose the arrangement, and but for magnetic metals and some other magnets set the film's thinning and inner displacements and each slab's far face, which DFT holds as they are. r²SCAN+rVV10 in our DFT code (PAW, 480 eV, dipole correction) relaxed up to 6 Å on each side of the interface, and the same atoms of each slab alone, for up to three pairs of endings. The values are those of the pair with the highest work of separation less the cost of its two cuts, which is the potential's less what the bare slabs gain in DFT. Band edges are those of the unstrained bulk crystals in HSE06, plus any spin–orbit shift from r²SCAN in VASP, lined up by the atoms' potentials in each slab's middle, and followed to the interface along any field there.", "check_against_measurements": {"summary": "The valence offsets were compared with published measurements on 103 pairs, whatever face was measured, and the conduction offsets on 40, many of them derived from measured gaps. They were 0.91 and 0.93 eV off (root mean square). Half of the valence offsets were within 0.38 eV, but 19 missed by over 1 eV, and the worst by 3.9 eV. Sorted afterwards, those with a face that is said to be made neutral by a partly filled plane, or with a warning of a field, did no better than predicting no change, and those with a gap of over 6 eV were about 1.2 eV off. The work and the dipole are unchecked. About a fifth of the library was added after this comparison: most of its magnets, ordered alloys and semimetals, every crystal of over 24 atoms, and those with Pr, Nd or a noble gas.", "properties": {"valence offset": {"bar": "missed, with a mean error in a change of 0.92 eV, against a bar of 0.35 and 1.76 for predicting no change", "least_change_taken_as_resolved": "0.95 eV"}, "conduction offset": {"bar": "missed, with a mean error in a change of 0.70 eV, against a bar of 0.35 and 1.42 for predicting no change", "least_change_taken_as_resolved": "0.95 eV"}}}, "known_limit": "Our DFT code often warns that a k-mesh, which is shifted off Γ, lacks the crystal's symmetry. For 107 bulk crystals with that warning, the HSE06 gaps were within 0.1 eV of VASP's. Its effect on the slabs is untested.", "warnings": ["This is the B form of Ta₂O₅, which is made under pressure, and not the form of usual films.", "Nothing tests how far the two crystals would react in time, or whether this interface could be grown. Other faces, endings or oxygen contents can give very different values."], "caution": "Some of these results are doubtful; see the notes after them.", "substrate": {"formula": "Ta2O5", "space_group": "C2/c", "lattice_lengths_A": [12.798, 4.838, 5.511], "face": "(100)", "cells_in_the_ending": 1, "outer_planes_before_relaxing": "O₂, Ta₂ at 0.8 Å, O₂ at 1.2 Å, O₂ at 2.5 Å", "on_the_relaxed_bare_face": "each element's outermost atom lies at a depth of 0.0 Å for O and 0.8 Å for Ta", "hse06_gap_eV": 4.69, "r2scan_rvv10_gap_without_spin_orbit_coupling_eV": 3.68, "spin_orbit_coupling_included": true, "bare_ionisation_energy_eV": 8.87, "bare_electron_affinity_eV": 4.18}, "film": {"formula": "Sr2Sn", "space_group": "Pnma", "lattice_lengths_A": [8.388, 5.35, 10.078], "face": "(100)", "cells_in_the_ending": 1, "outer_planes_before_relaxing": "Sr, Sr at 1.1 Å, Sn₂ at 1.9 Å, Sr at 2.7 Å", "on_the_relaxed_bare_face": "each element's outermost atom lies at a depth of 0.0 Å for Sr and 1.2 Å for Sn", "note": "The lattice lengths are the unstrained crystal's, and the bare levels the strained film's.", "hse06_gap_eV": 0.53, "r2scan_rvv10_gap_without_spin_orbit_coupling_eV": 0.47, "spin_orbit_coupling_included": true, "bare_ionisation_energy_eV": 2.31, "bare_electron_affinity_eV": 1.78}, "fit": "1 cell of Sr₂Sn(100) on 2 of Ta₂O₅(100), with [010] along [001], in 53.3 Å² and 120 atoms; the film is strained by +3.0% and −4.0% in the plane and +0.5% along its normal", "values": {"valence_offset_eV": 4.56, "conduction_offset_eV": 0.4, "work_of_separation_J_per_m2": 1.02, "shortest_distance_across_A": 2.46, "interface_dipole_eV": -2.0, "alignment": "staggered (type II), with the lower conduction edge in Ta₂O₅ and the higher valence edge in Sr₂Sn"}, "standard_errors": {"valence_offset_eV": 0.2, "conduction_offset_eV": 0.2, "interface_dipole_eV": 0.2}, "definitions": {"valence_offset_eV": "The film's valence edge less the substrate's.", "conduction_offset_eV": "The film's conduction edge less the substrate's.", "work_of_separation_J_per_m2": "The energy to part the interface into two relaxed slabs, with the film still strained.", "shortest_distance_across_A": "The shortest distance between an atom of the substrate and one of the film.", "interface_dipole_eV": "How far joining raises the film's levels against the substrate's, from where a common vacuum level puts them.", "standard_errors": "Rough allowances for tied endings, a field in a slab, charge in r²SCAN's bands or a semimetal's gap on the k-mesh. They aren't statistical, and leave out the method's own error."}, "search": ["the learned potential PET-MAD, with D3's dispersion, relaxed 32 placings, and has a work of separation of 1.36 J/m² for this one", "Ta₂O₅ ends, before relaxing and in one cell of its face, in O₂, Ta₂ at 0.8 Å, O₂ at 1.2 Å, O₂ at 2.5 Å", "Sr₂Sn ends, before relaxing and in one cell of its face, in Sr, Sr at 1.1 Å, Sn₂ at 1.9 Å, Sr at 2.7 Å"], "other_endings": [], "bonding": "shortest distance across 2.46 Å (Sr–O, the film's atom first); contacts within 1.17 times their covalent radii and 0.7 Å of both atoms' shortest: Sr–O 9.4 per nm² at 2.46–2.79 Å", "structure": {"cell_A": [[0.0, 5.511, 0.0], [-9.676, 0.0, 0.0], [0.0, 0.0, 57.6]], "symbols": "O O Ta Ta O O O O O O Ta Ta O O O O Ta Ta O O O O O O Ta Ta O O O O Ta Ta O O O O O O Ta Ta O O O O Ta Ta O O O O O O Ta Ta O O O O Ta Ta O O O O O O Ta Ta O O O O Ta Ta O O O O O O Ta Ta O O Sr Sr Sn Sn Sr Sr Sr Sr Sn Sn Sr Sr Sr Sr Sn Sn Sr Sr Sr Sr Sn Sn Sr Sr Sr Sr Sn Sn Sr Sr Sr Sr Sn Sn Sr Sr", "substrate_atoms": 84, "positions_from_the_learned_potential_A": [[-4.7, 5.14, 6.85], [-0.15, 2.39, 6.85], [-3.76, 3.65, 7.66], [-1.08, 0.89, 7.66], [-2.57, 2.12, 7.66], [-2.28, 4.88, 7.66], [-0.5, 0.99, 9.45], [-4.35, 3.74, 9.45], [-2.14, 2.86, 10.79], [-2.7, 0.11, 10.79], [-1.19, 1.34, 11.18], [-3.64, 4.09, 11.18], [-0.35, 5.05, 12.0], [-4.49, 2.29, 12.0], [-2.07, 1.22, 13.1], [-2.77, 3.98, 13.1], [-1.23, 4.94, 13.92], [-3.61, 2.19, 13.92], [-0.27, 3.41, 14.31], [-4.56, 0.66, 14.31], [-2.88, 2.55, 15.65], [-1.96, 5.3, 15.65], [-4.56, 4.44, 17.0], [-0.27, 1.68, 17.0], [-3.61, 2.91, 17.38], [-1.23, 0.15, 17.38], [-2.77, 1.12, 18.2], [-2.07, 3.88, 18.2], [-4.49, 2.79, 19.33], [-0.34, 0.04, 19.34], [-3.62, 0.98, 20.07], [-1.21, 3.73, 20.07], [-2.7, 4.98, 20.54], [-2.14, 2.22, 20.54], [-0.49, 4.14, 21.86], [-4.36, 1.34, 21.88], [-2.28, 0.23, 23.64], [-2.52, 2.95, 23.56], [-1.11, 4.22, 23.59], [-3.76, 1.46, 23.61], [-0.07, 2.77, 24.47], [-4.69, 5.45, 24.5], [-9.54, 5.14, 6.85], [-4.99, 2.39, 6.85], [-8.6, 3.65, 7.66], [-5.92, 0.89, 7.66], [-7.41, 2.12, 7.66], [-7.12, 4.88, 7.66], [-5.33, 0.99, 9.45], [-9.18, 3.74, 9.45], [-6.98, 2.86, 10.79], [-7.54, 0.11, 10.79], [-6.03, 1.34, 11.18], [-8.48, 4.09, 11.18], [-5.19, 5.05, 12.0], [-9.33, 2.29, 12.0], [-6.91, 1.22, 13.1], [-7.6, 3.98, 13.1], [-6.07, 4.94, 13.92], [-8.44, 2.19, 13.92], [-5.11, 3.41, 14.31], [-9.4, 0.66, 14.31], [-7.72, 2.55, 15.65], [-6.8, 5.3, 15.65], [-9.4, 4.44, 17.0], [-5.11, 1.68, 17.0], [-8.44, 2.91, 17.38], [-6.07, 0.15, 17.38], [-7.6, 1.12, 18.2], [-6.91, 3.88, 18.2], [-9.32, 2.8, 19.34], [-5.19, 0.04, 19.33], [-8.46, 0.98, 20.07], [-6.06, 3.73, 20.04], [-7.53, 4.98, 20.55], [-6.97, 2.22, 20.54], [-5.24, 4.1, 21.8], [-9.17, 1.4, 21.87], [-7.07, 0.23, 23.52], [-7.34, 3.01, 23.72], [-5.88, 4.24, 23.51], [-8.56, 1.47, 23.6], [-4.9, 2.79, 24.5], [-9.48, 5.49, 24.45], [-2.5, 1.32, 50.75], [-6.5, 1.31, 50.26], [-4.46, 4.07, 49.53], [-9.38, 1.31, 48.92], [-1.29, 4.07, 48.29], [-7.24, 4.07, 47.28], [-3.74, 1.32, 46.85], [-9.6, 1.32, 45.64], [-1.62, 4.08, 44.91], [-6.46, 1.33, 44.81], [-4.76, 4.08, 44.08], [-8.55, 4.09, 42.91], [-2.44, 1.31, 42.59], [-6.23, 1.33, 41.43], [-4.54, 4.08, 40.68], [-9.38, 1.32, 40.6], [-1.39, 4.08, 39.86], [-7.28, 4.07, 38.7], [-3.72, 1.34, 38.38], [-9.6, 1.32, 37.21], [-1.62, 4.08, 36.48], [-6.46, 1.33, 36.39], [-4.76, 4.08, 35.65], [-8.55, 4.09, 34.48], [-2.44, 1.31, 34.16], [-6.23, 1.33, 33.0], [-4.54, 4.08, 32.25], [-9.38, 1.32, 32.17], [-1.38, 4.08, 31.42], [-7.15, 4.08, 30.06], [-3.73, 1.32, 29.74], [-0.02, 1.33, 28.74], [-1.61, 4.09, 28.2], [-6.51, 1.32, 27.86], [-4.42, 4.08, 26.64], [-8.45, 4.07, 26.19]], "relaxed_positions_A": [[-4.7, 5.14, 6.85], [-0.15, 2.39, 6.85], [-3.76, 3.65, 7.66], [-1.08, 0.89, 7.66], [-2.57, 2.12, 7.66], [-2.28, 4.88, 7.66], [-0.5, 0.99, 9.45], [-4.35, 3.74, 9.45], [-2.14, 2.86, 10.79], [-2.7, 0.11, 10.79], [-1.19, 1.34, 11.18], [-3.64, 4.09, 11.18], [-0.35, 5.05, 12.0], [-4.49, 2.29, 12.0], [-2.07, 1.22, 13.1], [-2.77, 3.98, 13.1], [-1.23, 4.94, 13.92], [-3.61, 2.19, 13.92], [-0.27, 3.41, 14.31], [-4.56, 0.66, 14.31], [-2.88, 2.55, 15.65], [-1.96, 5.3, 15.65], [-4.56, 4.44, 17.0], [-0.27, 1.68, 17.0], [-3.61, 2.91, 17.38], [-1.23, 0.15, 17.38], [-2.77, 1.12, 18.2], [-2.07, 3.88, 18.2], [-4.48, 2.81, 19.3], [-0.34, 0.07, 19.32], [-3.64, 1.03, 20.1], [-1.2, 3.79, 20.1], [-2.68, 5.02, 20.51], [-2.15, 2.27, 20.53], [-0.49, 4.15, 21.88], [-4.35, 1.31, 21.9], [-2.22, 0.27, 23.69], [-2.53, 2.98, 23.52], [-1.11, 4.22, 23.63], [-3.74, 1.46, 23.64], [-0.09, 2.76, 24.47], [-4.65, 5.42, 24.52], [-9.54, 5.14, 6.85], [-4.99, 2.39, 6.85], [-8.6, 3.65, 7.66], [-5.92, 0.89, 7.66], [-7.41, 2.12, 7.66], [-7.12, 4.88, 7.66], [-5.33, 0.99, 9.45], [-9.18, 3.74, 9.45], [-6.98, 2.86, 10.79], [-7.54, 0.11, 10.79], [-6.03, 1.34, 11.18], [-8.48, 4.09, 11.18], [-5.19, 5.05, 12.0], [-9.33, 2.29, 12.0], [-6.91, 1.22, 13.1], [-7.6, 3.98, 13.1], [-6.07, 4.94, 13.92], [-8.44, 2.19, 13.92], [-5.11, 3.41, 14.31], [-9.4, 0.66, 14.31], [-7.72, 2.55, 15.65], [-6.8, 5.3, 15.65], [-9.4, 4.44, 17.0], [-5.11, 1.68, 17.0], [-8.44, 2.91, 17.38], [-6.07, 0.15, 17.38], [-7.6, 1.12, 18.2], [-6.91, 3.88, 18.2], [-9.32, 2.83, 19.32], [-5.18, 0.07, 19.31], [-8.47, 1.03, 20.11], [-6.04, 3.78, 20.06], [-7.51, 5.02, 20.54], [-6.98, 2.26, 20.52], [-5.23, 4.06, 21.81], [-9.14, 1.41, 21.91], [-6.98, 0.31, 23.42], [-7.35, 3.09, 23.82], [-5.87, 4.26, 23.53], [-8.51, 1.47, 23.66], [-4.89, 2.76, 24.5], [-9.39, 5.46, 24.44], [-2.55, 1.27, 50.62], [-6.55, 1.26, 50.13], [-4.51, 4.02, 49.39], [-9.43, 1.26, 48.79], [-1.34, 4.02, 48.15], [-7.29, 4.02, 47.14], [-3.79, 1.27, 46.72], [-9.65, 1.27, 45.51], [-1.67, 4.03, 44.77], [-6.51, 1.28, 44.68], [-4.82, 4.03, 43.94], [-8.6, 4.04, 42.78], [-2.5, 1.26, 42.46], [-6.28, 1.28, 41.29], [-4.59, 4.03, 40.55], [-9.43, 1.27, 40.47], [-1.44, 4.03, 39.73], [-7.33, 4.02, 38.56], [-3.77, 1.29, 38.24], [-9.65, 1.27, 37.08], [-1.67, 4.03, 36.34], [-6.51, 1.28, 36.25], [-4.82, 4.03, 35.51], [-8.6, 4.04, 34.35], [-2.5, 1.26, 34.03], [-6.28, 1.28, 32.86], [-4.59, 4.03, 32.12], [-9.43, 1.27, 32.04], [-1.44, 4.03, 31.35], [-7.26, 4.02, 30.04], [-3.78, 1.28, 29.67], [-0.07, 1.27, 28.63], [-1.63, 4.03, 28.09], [-6.58, 1.24, 27.68], [-4.46, 4.05, 26.64], [-8.45, 4.02, 26.2]], "largest_force_eV_per_A": 0.052}, "notes_on_the_results": {"warnings": ["The slab of Ta₂O₅ carries a field, by which its levels are put 0.23 eV lower at the interface than in its middle. The values are less sure for that.", "In r²SCAN's narrower gaps the two crystals' bands overlap, so charge that passes between them may make the offsets too small."]}, "run_times": ["structure search with the learned potential PET-MAD and D3 (120 atoms): 228 s on 16 vCPUs (AMD EPYC).", "r²SCAN+rVV10 potentials and edges of a bulk crystal in our DFT code, 2 runs (12 to 14 atoms): 5 to 9 s each on 16 vCPUs (AMD EPYC, Intel Xeon).", "HSE06 band edges of a bulk crystal in our DFT code, 2 runs (12 to 14 atoms): 10 to 15 s each on 16 vCPUs (AMD EPYC, Intel Xeon).", "r²SCAN+rVV10 relaxation of a slab in our DFT code, 3 runs (36 to 120 atoms): 32 to 410 s each on 16 vCPUs (AMD EPYC).", "r²SCAN+rVV10 single point of a slab in our DFT code, 3 runs (36 to 120 atoms): 29 to 120 s each on 16 vCPUs (AMD EPYC, Intel Xeon)."]}